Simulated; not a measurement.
{"formula": "BaPtInSn2", "space_group": "Imm2", "property": "plasma frequency and Fermi velocity", "method": {"name": "r²SCAN", "program": "The DFT code and BoltzTraP2 26.3.1", "known_error": "In our tests on 28 metals, its plasma frequencies missed the measured ones by 13% in the median and were mostly too high, most of all in the magnets Fe and FeSn, at 1.7 and 2.6 times the measured."}, "notes": ["BoltzTraP2 interpolated the bands from 638 irreducible k-points. The sums over the Fermi surface are at 300 K, without spin–orbit coupling. The plasma frequency is Drude's, unscreened. All electrons are taken to have one mean free path λ, which isn't calculated. Correlations that make electrons heavier are left out."], "values": {"plasma_frequency_eV": 3.96, "rms_fermi_velocity_1e5_m_per_s": 6.14, "resistivity_times_mean_free_path_1e-16_ohm_m2": 21.1, "lowest_plasma_frequency_eV": 3.61, "highest_plasma_frequency_eV": 4.34, "resistivity_times_mean_free_path_along_best_axis_1e-16_ohm_m2": 18.4, "resistivity_times_mean_free_path_along_worst_axis_1e-16_ohm_m2": 24.6}, "structure": {"cell": {"a": 4.819, "b": 4.938, "c": 11.388}, "sites": [["Ba", "2a", 0, 0, 0], ["Pt", "2a", 0, 0, 0.352], ["In", "2b", 0, 0.5, 0.2525], ["Sn", "2a", 0, 0, 0.5836], ["Sn", "2b", 0, 0.5, 0.7499]], "relaxed_in": "r²SCAN", "starting_structure": "a guess, made by putting other elements into another crystal's structure, and relaxing or resizing it with learned potentials"}, "ground_state": {"method": "r²SCAN", "program": "dft", "energy_above_hull_meV_per_atom": 1, "magnetic_order": "none"}, "notes_on_the_results": {"notes": ["The plasma frequency is 4.34 eV along a, 3.91 along c and 3.61 along b, with a root mean square of 3.96. On their own k-mesh, these sums have 0.43 states per eV and atom at the Fermi level.", "The resistivity times λ is 18.4 × 10⁻¹⁶ Ω m² along a, 21.3 along c and 24.6 along b, with a harmonic mean of 21.1."]}, "run_times": {"this_property": ["r²SCAN single point with band energies, 2 runs (5 atoms, 320 k-points): 51 s (bands at 110 k-points) and 80 s (bands at 258 k-points) on 4 vCPUs (Intel Xeon).", "r²SCAN single point with band energies, 3 runs (5 atoms, 320 k-points): from 20 s (bands at 320 k-points) to 33 s (bands at 638 k-points) on 16 vCPUs (AMD EPYC), summing to 75 s.", "BoltzTraP2, band interpolation and Boltzmann transport, 3 runs (5 atoms, 4 bands): from 5 s (110 irreducible k-points) to 6 s (638 irreducible k-points) on 4 vCPUs (AMD EPYC), summing to 17 s.", "Together these used 30 vCPU-minutes."]}}